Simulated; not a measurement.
{"formula": "Ra3In2O6", "space_group": "I4/mmm", "property": "band gap", "method": {"name": "HSE06, without phonons or spin–orbit coupling, but for the values that name the coupling", "program": "dft", "known_error": "In our tests on 31 oxides and halides of Zn, Cd, Ga, In, Ge, Sn or Sb, HSE06's gap was nearly always narrower than the measured one, by 0.55 eV on average."}, "notes": ["The change that spin–orbit coupling makes to the gap is from HSE06 made self-consistent with it.", "Coordinates of k are in the reciprocal axes of the conventional cell.", "The remaining notes are on the crystal's structure and ground state.", "Nearly all the compounds of Ra from which the hull is built are copies of like elements' compounds, so a missing competing phase is likelier than usual."], "values": {"band_gap_eV": 1.85, "gap_type": "indirect", "valence_top_at": "zone-boundary point k = (0.5, 0.5, 0)", "conduction_bottom_at": "Γ", "least_direct_gap_eV": 2.48, "least_direct_gap_at": "Γ", "band_gap_with_spin_orbit_eV": 1.85, "least_direct_gap_with_spin_orbit_eV": 2.33}, "structure": {"cell": {"a": 4.248, "c": 22.428}, "sites": [["Ra", "2a", 0, 0, 0], ["Ra", "4e", 0, 0, 0.1832], ["In", "4e", 0, 0, 0.3971], ["O", "4e", 0, 0, 0.3042], ["O", "8g", 0, 0.5, 0.0853]], "relaxed_in": "r²SCAN", "starting_structure": "a guess, made by putting other elements into another crystal's structure, with its cell estimated from like compounds, by learned potentials and a fit to DFT's volumes"}, "ground_state": {"method": "r²SCAN", "program": "dft", "energy_above_hull_meV_per_atom": 0, "band_gap_eV": 1.15, "band_gap_with_spin_orbit_eV": 1.16, "magnetic_order": "none"}, "run_times": {"this_property": ["HSE06 single point with band energies (11 atoms, 147 k-points, bands at 6 k-points): 45 s on 32 vCPUs (Intel Xeon).", "HSE06 single point with band energies (11 atoms, 25 k-points, bands at 1 k-point): 6 s on 16 vCPUs (AMD EPYC).", "HSE06+SOC single point with band energies (11 atoms, 25 k-points, bands at 1 k-point): 6.5 min on 32 vCPUs (Intel Xeon).", "Together these used 3.9 vCPU-hours."]}}